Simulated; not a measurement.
{"property": "wetting of a surface by a metal: the energies of its first pseudomorphic layers", "metal": "Rh", "substrate": "Ta(110)", "series": ["Whole layers on Ta(110), by the metal", "Whole layers of Rh, by the substrate"], "slab": "The slab was cut from the bulk crystal, and its lowest 2 atoms are held. Its cell has 8 atoms.", "method": "Plane-wave PAW DFT, with a dipole correction, a 17×15 k-mesh and 0.15 eV of Gaussian smearing, from which the energies are extrapolated to none. r²SCAN+rVV10 (cutoff 450 eV) chose the structures. PBEsol (420 eV), rev-vdW-DF2 (420 eV) and RPBE (420 eV) relaxed those again wherever they give a value, with no wider search. Each of these has its own lattice constant. In the DFT code each final energy had a search for lower electronic states with collinear spins, which doesn't try every magnetic order. There is no spin–orbit, zero-point or thermal term, and no vibrations were calculated. The free atom is in each method's lowest state, which needn't be the real atom's.", "search": "Each layer has one atom in the face's smallest cell. It was relaxed from each deep hollow of the best stack so far. The stacks of two and three were also built whole on the clean slab, with each layer in either of its two deepest places, and relaxed. Each method then relaxed the best again from a shifted start with no symmetry, while the other places may be saddles. The buried layer began as the first, with its atom and the substrate's top one swapped. The face's smallest cell allows nothing with a longer period, such as a slightly denser or looser layer, a dislocation, a ripple, or an alloy or antiferromagnetic order within a layer, any of which could lie lower. The clean face is unreconstructed too, which favours wetting where the real one reconstructs.", "definitions": "A layer's energy is the best stack's with it less the best without it, for each atom, over the unstrained bulk metal. If the first is negative, a whole layer is lower than large islands on this bare surface, so the metal wets it in equilibrium. If it's positive, this pseudomorphic layer alone doesn't wet.", "known_errors": "This method missed our own mark against measurements. In r²SCAN+rVV10 the first layer's sign gave the observed growth in 29 of 35 pairs, and wrongly said 'wets' in 1 and 'does not wet' in 5, while guessing that metals alone are wetted gets 29. Most of the latter misses are cobalt's. Real growth needn't be in equilibrium, and no nitride or carbide was among those pairs. On twelve of their own faces, metals' layers, which should be zero, were within 0.04 eV of it (about 1% of their cohesive energies). The smallest cell can hold a layer that isn't stable. ", "layers'_energies_over_the_bulk_metal_eV": {"layer 1": {"r²SCAN+rVV10": -0.83, "PBEsol": -0.71, "rev-vdW-DF2": -0.75, "RPBE": -0.89}, "layer 2": {"r²SCAN+rVV10": 0.72, "PBEsol": 0.79, "rev-vdW-DF2": 0.74, "RPBE": 0.71}, "layer 3": {"r²SCAN+rVV10": 0.24, "PBEsol": 0.24, "rev-vdW-DF2": 0.22, "RPBE": 0.2}}, "agreement_on_the_sign": {"layer 1": "all 4 methods agree", "layer 2": "all 4 methods agree", "layer 3": "all 4 methods agree"}, "first_layer's_change_of_the_surface_energy_J_per_m2": {"r²SCAN+rVV10": -1.74, "PBEsol": -1.49, "rev-vdW-DF2": -1.56, "RPBE": -1.81}, "first_layer's_binding_against_free_atoms_eV": {"r²SCAN+rVV10": 6.62, "PBEsol": 7.38, "rev-vdW-DF2": 6.86, "RPBE": 5.88}, "first_layer_buried_under_the_substrate's_top_layer_over_lying_on_it_eV": {"r²SCAN+rVV10": 0.37, "PBEsol": 0.31, "rev-vdW-DF2": 0.34, "RPBE": 0.46}, "free_atom's_unpaired_electrons": {"r²SCAN+rVV10": 3.0, "PBEsol": 3.0, "rev-vdW-DF2": 3.0, "RPBE": 3.0}, "bulk_metal_cohesive_energy_eV": {"r²SCAN+rVV10": 5.79, "PBEsol": 6.68, "rev-vdW-DF2": 6.11, "RPBE": 4.99}, "in_r²SCAN+rVV10": {"surface_cell_ang": [[2.853, 0.0], [1.902, 2.69]], "bulk_metal": "fcc, with a = 3.788 Å", "principal_strains_of_the_layers_percent": {"against its own fcc (111)": [23.0, 0.4], "against bcc (110) at the same volume per atom": [9.6, 9.6]}, "clean_slab": {"work_function_eV": 4.94}, "with 1 layer": {"neighbours_beneath_from_the_first_layer_up": ["2 Ta at 2.55 Å, and straight above Ta at a depth of 4.26 Å"], "bader_charges_from_the_first_layer_up_e": [-0.6], "Hirshfeld_moments_from_the_first_layer_up_muB": [0.0], "top_layer's_d_band_centre_within_-10_to_8_eV_of_the_Fermi_level_eV": -1.66, "work_function_eV": 4.4, "atoms_ang": ["Ta 0.000 0.000 2.000", "Ta 0.951 1.345 4.329", "Ta -0.001 0.001 6.644", "Ta 0.950 1.346 8.975", "Ta -0.001 0.001 11.308", "Ta 0.950 1.346 13.640", "Ta -0.001 0.001 15.968", "Ta 0.946 1.348 18.289", "Rh 1.888 2.700 20.229"]}, "with 2 layers": {"neighbours_beneath_from_the_first_layer_up": ["2 Ta at 2.61 Å and 1 Ta at 2.96 Å", "1 Rh at 2.61 Å and 2 Rh at 2.66 Å"], "bader_charges_from_the_first_layer_up_e": [-0.45, -0.06], "Hirshfeld_moments_from_the_first_layer_up_muB": [0.52, 1.28], "top_layer's_d_band_centre_within_-10_to_8_eV_of_the_Fermi_level_eV": -1.59, "work_function_eV": 5.0, "atoms_ang": ["Ta 0.000 0.000 2.000", "Ta 0.951 1.345 4.329", "Ta 0.000 0.000 6.644", "Ta 0.954 1.343 8.975", "Ta 0.010 -0.006 11.308", "Ta 0.964 1.336 13.639", "Ta 0.000 0.001 15.963", "Ta 0.898 1.383 18.268", "Rh 1.714 2.824 20.292", "Rh 3.190 3.798 22.284"]}, "with 3 layers": {"neighbours_beneath_from_the_first_layer_up": ["2 Ta at 2.59 Å and 1 Ta at 3.00 Å", "1 Rh at 2.64 Å and 2 Rh at 2.70 Å", "2 Rh at 2.60 Å and 1 Rh at 2.61 Å, and straight above Rh at a depth of 3.96 Å"], "top_layer's_other_places_over_this_one_eV": {"2 Rh at 2.59 Å and 1 Rh at 2.63 Å": 0.12}, "bader_charges_from_the_first_layer_up_e": [-0.52, 0.02, -0.03], "Hirshfeld_moments_from_the_first_layer_up_muB": [0.19, 1.06, 1.41], "top_layer's_d_band_centre_within_-10_to_8_eV_of_the_Fermi_level_eV": -1.72, "work_function_eV": 4.64, "atoms_ang": ["Ta 0.000 0.000 2.000", "Ta 0.951 1.345 4.329", "Ta 0.001 -0.001 6.643", "Ta 0.954 1.343 8.974", "Ta 0.010 -0.006 11.307", "Ta 0.964 1.337 13.639", "Ta 0.003 0.000 15.972", "Ta 0.909 1.377 18.273", "Rh 1.779 2.779 20.274", "Rh 3.257 3.751 22.309", "Rh 6.599 5.422 24.237"]}, "with the buried layer": {"top_atoms_ang": ["Ta 0.952 1.344 13.638", "Ta 0.001 -0.001 15.928", "Rh 0.952 1.344 18.023", "Ta 1.903 2.688 20.046"]}}, "run_times": ["r²SCAN+rVV10 relaxation of a bulk metal in the DFT code, 2 runs (1 atoms): 9 to 12 s each on 8 vCPUs (AMD EPYC).", "r²SCAN+rVV10 relaxation of a clean slab (8 atoms): 150 s on 16 vCPUs (AMD EPYC).", "r²SCAN+rVV10 relaxation of whole layers, with the search for lower states, in the DFT code, 21 runs (9 to 11 atoms): 306 to 3,571 s each on 8 vCPUs (AMD EPYC, AMD EPYC 9755, Intel Xeon).", "r²SCAN+rVV10 relaxation of whole layers from a shifted start, with no symmetry, in the DFT code, 5 runs (9 to 11 atoms): 54 to 234 s each on 8 vCPUs (AMD EPYC).", "PBEsol relaxation of a bulk metal in the DFT code, 2 runs (1 atoms): 8 s each on 8 vCPUs (AMD EPYC).", "PBEsol relaxation of a clean slab (8 atoms): 16 s on 16 vCPUs (AMD EPYC).", "PBEsol relaxation of whole layers, with the search for lower states, in the DFT code, 4 runs (9 to 11 atoms): 96 to 229 s each on 8 vCPUs (AMD EPYC).", "PBEsol relaxation of whole layers from a shifted start, with no symmetry, in the DFT code, 4 runs (9 to 11 atoms): 42 to 188 s each on 8 vCPUs (AMD EPYC).", "rev-vdW-DF2 relaxation of a bulk metal in the DFT code, 2 runs (1 atoms): 8 to 11 s each on 8 vCPUs (AMD EPYC).", "rev-vdW-DF2 relaxation of a clean slab (8 atoms): 24 s on 16 vCPUs (AMD EPYC).", "rev-vdW-DF2 relaxation of whole layers, with the search for lower states, in the DFT code, 4 runs (9 to 11 atoms): 107 to 220 s each on 8 vCPUs (AMD EPYC).", "rev-vdW-DF2 relaxation of whole layers from a shifted start, with no symmetry, in the DFT code, 4 runs (9 to 11 atoms): 38 to 166 s each on 8 vCPUs (AMD EPYC).", "RPBE relaxation of a bulk metal in the DFT code, 2 runs (1 atoms): 8 to 9 s each on 8 vCPUs (AMD EPYC).", "RPBE relaxation of a clean slab (8 atoms): 25 s on 16 vCPUs (AMD EPYC).", "RPBE relaxation of whole layers, with the search for lower states, in the DFT code, 4 runs (9 to 11 atoms): 118 to 292 s each on 8 vCPUs (AMD EPYC).", "RPBE relaxation of whole layers from a shifted start, with no symmetry, in the DFT code, 4 runs (9 to 11 atoms): 43 to 166 s each on 8 vCPUs (AMD EPYC).", "r²SCAN+rVV10 single point of a clean slab, with the search for lower states, in the DFT code (8 atoms): 138 s on 16 vCPUs (AMD EPYC).", "r²SCAN+rVV10 states of a free atom in the DFT code (1 atoms): 35 s on 8 vCPUs (AMD EPYC).", "PBEsol single point of a clean slab, with the search for lower states, in the DFT code (8 atoms): 59 s on 16 vCPUs (AMD EPYC).", "PBEsol states of a free atom in the DFT code (1 atoms): 15 s on 8 vCPUs (AMD EPYC).", "rev-vdW-DF2 single point of a clean slab, with the search for lower states, in the DFT code (8 atoms): 64 s on 16 vCPUs (AMD EPYC).", "rev-vdW-DF2 states of a free atom in the DFT code (1 atoms): 26 s on 8 vCPUs (AMD EPYC).", "RPBE single point of a clean slab, with the search for lower states, in the DFT code (8 atoms): 56 s on 16 vCPUs (AMD EPYC).", "RPBE states of a free atom in the DFT code (1 atoms): 13 s on 8 vCPUs (AMD EPYC)."]}